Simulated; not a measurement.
{"series": "Wet etching by water, helped by H₃PO₄, with 3 further water molecules: Si(SiH₃)–H, with H or OH on the centre", "what_changes": "the number of OH groups on the centre", "about": "These values are gathered from the members' own records, and the series may have further members that aren't given here. A pair of members is compared in the methods that have both. The methods disagree on it if two put it in opposite orders, each by more than any stated margin, and it's otherwise too close to tell if one is within that margin. Signs are counted likewise. A percentage is null where the mean size is within the margin. Agreement between methods doesn't show that they're right.", "quantities": [{"quantity": "the free-energy barrier at 25 °C, in kJ/mol, as the largest rise from the separate reactants, their complex or an intermediate", "methods_and_checks": ["Each cluster is a free molecule, whose name gives the bond that breaks after a dash, or as atoms 1 and 2 of its SMILES, and one step's rate isn't a film's etch rate. The functionals' values are def2-TZVPD single points by PySCF 2.15.1, in SMD water unless another continuum is named, on B3LYP-D4's structures, which a learned potential proposed, and with B3LYP-D4's vibrations. Any CCSD(T) is Psi4 1.11's DLPNO, with MP2's correction to the basis limit and ωB97M-V's solvation. The separate reactants are the cluster alone, and the etchant with its waters, each at 1 mol/L but for water, which is pure. Every method's barrier is along the path whose top is the lowest found by ωB97M-V, though it may start from a minimum beside that path, and every method's highest free energy is on that same path, which needn't be the lowest by the other methods. These calculations missed their check against measurements. ωB97M-V's barriers are 13 kJ/mol (17%) off on average for molecules in water, and order 49 of 53 clearly different pairs rightly, but its differences are about as far off as the measured ones are large. Against films' etch rates it's 27 kJ/mol (30%) off for Si, Ge and their compounds, and 44 (54%) too low for metals' oxides. It orders only 24 of 35 clear pairs of films rightly, and wrongly makes nitride faster than silica in dilute HF, and Ge slower than Si in H₂O₂.", "Water's own path also runs in such a bath, so a barrier above water's doesn't mean that this etchant slows the step."], "members": [{"member": "SiH₂(SiH₃)–H", "note": "Direct.", "ωB97M-V": 136.0, "PBE0-D3(BJ)": 126.3, "r²SCAN-D4": 118.7, "LC-ωPBE-D3(BJ)": 132.2, "ωB97M-V in C-PCM": 146.8}, {"member": "Si(SiH₃)(OH)₂–H", "note": "Associative.", "ωB97M-V": 94.5, "PBE0-D3(BJ)": 78.5, "r²SCAN-D4": 73.3, "LC-ωPBE-D3(BJ)": 91.2, "ωB97M-V in C-PCM": 92.3}], "agreement": {"margin": 4.0, "all methods": {"on_each_member's_sign": {"agree": 2, "disagree": 0}, "on_each_pair's_order": {"agree": 1, "disagree": 0}}, "PBE0-D3(BJ) against ωB97M-V": {"on_each_member's_sign": {"agree": 2, "disagree": 0}, "on_each_pair's_order": {"agree": 1, "disagree": 0}, "mean_difference": -12.9, "mean_absolute_difference_as_percent_of_the_mean_size": 11.1, "mean_absolute_difference_in_changes_between_members_as_percent_of_their_mean_size": 15.2}, "r²SCAN-D4 against ωB97M-V": {"on_each_member's_sign": {"agree": 2, "disagree": 0}, "on_each_pair's_order": {"agree": 1, "disagree": 0}, "mean_difference": -19.2, "mean_absolute_difference_as_percent_of_the_mean_size": 16.7, "mean_absolute_difference_in_changes_between_members_as_percent_of_their_mean_size": 9.4}, "LC-ωPBE-D3(BJ) against ωB97M-V": {"on_each_member's_sign": {"agree": 2, "disagree": 0}, "on_each_pair's_order": {"agree": 1, "disagree": 0}, "mean_difference": -3.55, "mean_absolute_difference_as_percent_of_the_mean_size": 3.1, "mean_absolute_difference_in_changes_between_members_as_percent_of_their_mean_size": 1.2}, "ωB97M-V in C-PCM against ωB97M-V": {"on_each_member's_sign": {"agree": 2, "disagree": 0}, "on_each_pair's_order": {"agree": 1, "disagree": 0}, "mean_difference": 4.3, "mean_absolute_difference_as_percent_of_the_mean_size": 5.6, "mean_absolute_difference_in_changes_between_members_as_percent_of_their_mean_size": 31.3}}}, {"quantity": "the path's highest free energy above the separate reactants at 25 °C, in kJ/mol", "methods_and_checks": ["Each cluster is a free molecule, whose name gives the bond that breaks after a dash, or as atoms 1 and 2 of its SMILES, and one step's rate isn't a film's etch rate. The functionals' values are def2-TZVPD single points by PySCF 2.15.1, in SMD water unless another continuum is named, on B3LYP-D4's structures, which a learned potential proposed, and with B3LYP-D4's vibrations. Any CCSD(T) is Psi4 1.11's DLPNO, with MP2's correction to the basis limit and ωB97M-V's solvation. The separate reactants are the cluster alone, and the etchant with its waters, each at 1 mol/L but for water, which is pure. Every method's barrier is along the path whose top is the lowest found by ωB97M-V, though it may start from a minimum beside that path, and every method's highest free energy is on that same path, which needn't be the lowest by the other methods. These calculations missed their check against measurements. ωB97M-V's barriers are 13 kJ/mol (17%) off on average for molecules in water, and order 49 of 53 clearly different pairs rightly, but its differences are about as far off as the measured ones are large. Against films' etch rates it's 27 kJ/mol (30%) off for Si, Ge and their compounds, and 44 (54%) too low for metals' oxides. It orders only 24 of 35 clear pairs of films rightly, and wrongly makes nitride faster than silica in dilute HF, and Ge slower than Si in H₂O₂.", "Water's own path also runs in such a bath, so a barrier above water's doesn't mean that this etchant slows the step."], "members": [{"member": "SiH₂(SiH₃)–H", "ωB97M-V": 136.0, "PBE0-D3(BJ)": 126.3, "r²SCAN-D4": 118.7, "LC-ωPBE-D3(BJ)": 132.2, "ωB97M-V in C-PCM": 146.8}, {"member": "Si(SiH₃)(OH)₂–H", "ωB97M-V": 94.5, "PBE0-D3(BJ)": 78.5, "r²SCAN-D4": 73.3, "LC-ωPBE-D3(BJ)": 91.2, "ωB97M-V in C-PCM": 92.3}], "agreement": {"margin": 4.0, "all methods": {"on_each_member's_sign": {"agree": 2, "disagree": 0}, "on_each_pair's_order": {"agree": 1, "disagree": 0}}, "PBE0-D3(BJ) against ωB97M-V": {"on_each_member's_sign": {"agree": 2, "disagree": 0}, "on_each_pair's_order": {"agree": 1, "disagree": 0}, "mean_difference": -12.9, "mean_absolute_difference_as_percent_of_the_mean_size": 11.1, "mean_absolute_difference_in_changes_between_members_as_percent_of_their_mean_size": 15.2}, "r²SCAN-D4 against ωB97M-V": {"on_each_member's_sign": {"agree": 2, "disagree": 0}, "on_each_pair's_order": {"agree": 1, "disagree": 0}, "mean_difference": -19.2, "mean_absolute_difference_as_percent_of_the_mean_size": 16.7, "mean_absolute_difference_in_changes_between_members_as_percent_of_their_mean_size": 9.4}, "LC-ωPBE-D3(BJ) against ωB97M-V": {"on_each_member's_sign": {"agree": 2, "disagree": 0}, "on_each_pair's_order": {"agree": 1, "disagree": 0}, "mean_difference": -3.55, "mean_absolute_difference_as_percent_of_the_mean_size": 3.1, "mean_absolute_difference_in_changes_between_members_as_percent_of_their_mean_size": 1.2}, "ωB97M-V in C-PCM against ωB97M-V": {"on_each_member's_sign": {"agree": 2, "disagree": 0}, "on_each_pair's_order": {"agree": 1, "disagree": 0}, "mean_difference": 4.3, "mean_absolute_difference_as_percent_of_the_mean_size": 5.6, "mean_absolute_difference_in_changes_between_members_as_percent_of_their_mean_size": 31.3}}}]}